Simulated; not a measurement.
{"formula": "Y2At3", "space_group": "C2/m", "property": "Bader charges", "method": {"name": "r²SCAN+rVV10, with Bader's analysis of the density", "program": "our DFT code", "known_error": "In our tests on over 100 crystals, our DFT code's and VASP's mean charges of an element differed by 0.01 e in the median, and by about 0.3 e at most, in perchlorates, where our DFT code's match a calculation with all the electrons."}, "notes": ["Sites are numbered by element in the order of the structure's list, and are given only where an element's atoms differ by 0.05 e or more.", "A Bader charge is not an oxidation state: in a salt it's usually smaller, and in an alloy it also counts how the atoms share the space.", "Our own script averages the atoms' charges, and gives any maximum of the density on a bond between two like atoms of a non-metal or metalloid to those atoms.", "The values leave out spin–orbit coupling.", "The remaining notes are on the crystal's structure and ground state.", "Nearly all the compounds of At from which the hull is built are copies of like elements' compounds, so a missing competing phase is likelier than usual.", "Spin–orbit coupling, left out unless a result names it, is strong in At. In our r²SCAN tests it raised four astatides' formation energies by 0.2 eV per At atom, lowered KAtF₄'s by as much, and narrowed the astatides' gaps by up to 0.9 eV."], "caution": "The crystal's structure or ground state is in some doubt; see the notes after the results.", "values": {"mean_charges_e": {"Y": 1.04, "At": -0.69}, "charges_of_unlike_sites_e": {"Y1": 0.62, "Y2": 1.46}, "mean_basin_volumes_Å3": {"Y": 24.4, "At": 52.3}}, "structure": {"cell": {"a": 19.246, "b": 4.13, "c": 11.072, "beta": 110.47}, "sites": [["Y", "4i", 0.0779, 0, 0.4661], ["Y", "4i", 0.4235, 0, 0.2574], ["At", "4i", 0.1448, 0, 0.9647], ["At", "4i", 0.2934, 0, 0.3653], ["At", "4i", 0.418, 0, 0.758]], "relaxed_in": "r²SCAN+rVV10", "starting_structure": "a guess, made by putting other elements into another crystal's structure, with its cell estimated from like compounds, by learned potentials and a fit to DFT's volumes"}, "ground_state": {"method": "r²SCAN+rVV10", "program": "our DFT code", "energy_above_hull_meV_per_atom": 18, "magnetic_order": "none"}, "notes_on_the_results": {"notes": ["The remaining notes are on the crystal's structure and ground state.", "The crystal's relaxation moved far from the starting structure.", "At its size, the gap in r²SCAN+rVV10 is typically 20 to 40% too narrow, by our tests, and can be under half the real one."]}, "run_times": {"this_property": ["Our DFT code, r²SCAN+rVV10 single point with Bader charges (10 atoms, 108 k-points): 38 s on 16 vCPUs (Intel Xeon)."]}}